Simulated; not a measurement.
{"series": "Thermal ALD from TiF4 and SiH2Cl2", "what_changes": "the film or its face", "about": "These values are gathered from the members' own records, and the series may have further members that aren't given here. A pair of members is compared in the methods that have both. The methods disagree on it if two put it in opposite orders, each by more than any stated margin, and it's otherwise too close to tell if one is within that margin. Signs are counted likewise. A percentage is null where the mean size is within the margin. Agreement between methods doesn't show that they're right.", "quantities": [{"quantity": "the lowest temperature at which the film grows, limited or not, in K", "methods_and_checks": ["Our own mean-field simulations of thermal ALD on one face of the film, every 25 °C from 50 to 650 °C, with rate constants from plane-wave DFT: rev-vdW-DF2's structures and vibrations, and each functional's single points. Doses are 10 Pa of the precursor for 2 s and 100 Pa of each co-reactant for 10 s. optB88-vdW is close kin to rev-vdW-DF2, and RPBE has no dispersion, which can give a molecule a false barrier to landing. The model has only the film's own surface and buries free carbon only where a quantity says so, so it can miss the decomposition that ends a real window. It assumes that by-products never return, so that an uphill cycle can run, that a dose of Si or B limits itself, and that just one layer of a compound film can react in a cycle, and mixes freely. It also assumes that H and a co-reactant's own species don't crowd the precursor's, though in DFT's layers they do. Many windows rest on that, so a note gives rev-vdW-DF2's value with shared crowding where it differs. Each cycle has its own list of steps, whose choice can change a carbon-bearing precursor's growth hundreds of times, and decide whether there is any. A full layer can jam, since a step's products need their whole size in it, which can give a false lack of growth. Growth can be very sensitive to those sizes: making one residue 7% smaller cut one cycle's a hundredfold, and giving fragments that differ only in H their own sizes, in place of one, moved some onsets by over 200 K, in several functionals alike. Growth counts as the film's where it's near its composition, the precursor doesn't go on depositing with its residues, and no one foreign solid stays favoured, with over one atom a nm² of its foreign elements on the face, through all the doses (in unlimited growth, the precursor's) of the last cycle, or of most of the last ones where they swing. One usually is after some dose, so a real film may be impure. Growth doesn't count as self-limited where a longer dose of the precursor, or of a co-reactant with Al or Zn, was found to raise the deposit steeply, to several layers. All four functionals put every checked deposition from a halide, a carbonyl or RuO4 too far uphill, by about half of its enthalpy's mean size, so a lack of growth, or etching, may be false even where they agree. This model missed our pass mark against published processes (70% of each outcome right, and temperatures within 50 K, better than guessing their median and 75% in order). So did an earlier version, whose cases guided its changes. It ran at its own doses, on flat faces, and is fitted to no case, but wasn't built blind to any. Growth counted, self-limited or not, at any temperature that the paper tried, unless one foreign solid stayed favoured. The figures are rev-vdW-DF2's. Its new cases are too few for a pass. Of 6 processes that grew the metal, it grew it in 3, but all of those are just old cases with one more dose. In 6 that grew an oxide or a nitride, it grew no metal, but nothing else either. For 7 precursors, its temperatures of decomposition were a mean 219 K from the published ones (42% of the absolute temperature; +162 K with its sign), or 120 K (23%; +40 K) if their carbon can become graphite, against 85 K for guessing their median. Many of the published ones are only upper bounds, and one is disputed. On the old cases, which are no test of the changes, it grew the metal in 19 of the 24 that did (RPBE in 4, and rev-vdW-DF2 in 2 if every adsorbate crowds every other), and wrongly in 3 of the 11 that didn't. It was off by 78 K (16%; +58 K) in 18 lowest reported temperatures of growth, against 47 K for guessing, and by 267 K (50%; +255 K) in 8 of decomposition, or 126 K (24%; +37 K) with graphite, against 86 K. Temperatures outside 50 to 650 °C count as those ends, and without graphite 9 of the 15 precursors didn't decompose below 650 °C. Most of the processes that grew the metal burn the ligands of Ru, Rh or Ir, and none confirms the model's growth from a chloride, or of a silicide or an aluminide. The model also missed our pass mark on published processes for Co, Cu, Ni, Pt, W and four nitrides, with no silicide or aluminide among them. They were listed beforehand, but the model was then changed after runs on closely related cycles, and a few weren't calculated. In rev-vdW-DF2 it grew the metal in 13 of 15 that did (7 if every adsorbate crowds every other, and 4 in RPBE), though two of those were only a Cu precursor's own decomposition. The count stayed at 13 until more of nitrogen's steps were added, which made it 14, but that came after these results had been seen, so the gain is no test. It grew the metal in just 2 of 12 more that had been set aside as poorer tests. It grew a conducting nitride in 2 of 10 that did, and only from 450 °C. Of 28 that gave an oxide, another nitride or nothing, it wrongly grew the conductor in 11 (4 with that crowding), and nothing in 14. With O₂ or O₃ as the only co-reactant, all 12 processes of Co, Cu, Ni and W really gave oxides, but it gave the metal in 7. It was off by a mean 122 K (23% of the absolute temperature; +89 K with its sign) in 11 lowest reported temperatures of growth, most of all on the nitrides, against 79 K for guessing their median. In 11 temperatures of decomposition, many only bounds and none on Cu or Ni, it was off by 264 K (51%; +264 K), or 135 K (26%; +84 K) with graphite, against 66 K. Those figures count as 650 °C the 2 that didn't grow below that, and the 7 that didn't decompose (1 with graphite)."], "members": [{"member": "C49-TiSi₂(021)", "note": "None up to 923 K in RPBE. With shared crowding, none. The cycles already deposit from 448 K in optB88-vdW (solid TiCl3), and only the favouring of that solid keeps this from counting. How much of it would form wasn't calculated. TiF3 leaves as fast as its vapour pressure in the model allows at 375 to 450 °C in r²SCAN+rVV10; 325 to 350 °C in optB88-vdW. That rate is an upper bound, and the pressure can be several powers of ten off, so any etching, onset or end of growth there is unsure. Such swings need the model's uniform layer, and may not be real. In rev-vdW-DF2 at 325 to 400 °C a dose converts or removes nearly all of the main solid in the one layer within reach, so with a deeper reach it might go on. Near or below the simulated amounts of Cl*, DFT's layers rebuild the face or react, so their saturation is unsure, and a real face may go on reacting.", "rev-vdW-DF2": 498.0, "r²SCAN+rVV10": 548.0, "optB88-vdW": 473.0}, {"member": "C54-TiSi₂(111)", "note": "None up to 923 K in RPBE. With shared crowding, 573 K. TiF3 leaves as fast as its vapour pressure in the model allows at 375 to 425 °C in r²SCAN+rVV10; 325 to 350 °C in optB88-vdW. That rate is an upper bound, and the pressure can be several powers of ten off, so any etching, onset or end of growth there is unsure. In rev-vdW-DF2 at 350 to 400 °C a dose converts or removes nearly all of the main solid in the one layer within reach, so with a deeper reach it might go on. Near or below the simulated amounts of Si*, DFT's layers rebuild the face or react, so their saturation is unsure, and a real face may go on reacting.", "rev-vdW-DF2": 448.0, "r²SCAN+rVV10": 423.0, "optB88-vdW": 423.0}, {"member": "C54-TiSi₂(131)", "note": "That rate is an upper bound, and the pressure can be several powers of ten off, so any etching, onset or end of growth there is unsure. Whether the film grows up to 400 °C in rev-vdW-DF2 is reversed if a metal atom can join or leave the film with one halogen, as at a kink. Near or below the simulated amounts of Si*, DFT's layers rebuild the face or react, so their saturation is unsure, and a real face may go on reacting.", "rev-vdW-DF2": 698.0, "r²SCAN+rVV10": 773.0, "optB88-vdW": 698.0, "RPBE": 648.0}, {"member": "Ti₅Si₃(0001)", "note": "None up to 923 K in rev-vdW-DF2, r²SCAN+rVV10, optB88-vdW and RPBE. TiF3 leaves as fast as its vapour pressure in the model allows at 375 to 475 °C in r²SCAN+rVV10; 325 to 350 °C in optB88-vdW. That rate is an upper bound, and the pressure can be several powers of ten off, so any etching, onset or end of growth there is unsure. Such swings need the model's uniform layer, and may not be real."}], "agreement": {"margin": 25.0, "all methods but RPBE": {"on_each_member's_sign": {"agree": 3, "disagree": 0}, "on_each_pair's_order": {"agree": 3, "disagree": 0}}, "all methods": {"on_each_member's_sign": {"agree": 3, "disagree": 0}, "on_each_pair's_order": {"agree": 3, "disagree": 0}}, "r²SCAN+rVV10 against rev-vdW-DF2": {"on_each_member's_sign": {"agree": 3, "disagree": 0}, "on_each_pair's_order": {"agree": 3, "disagree": 0}, "mean_difference": 33.3, "mean_absolute_difference_as_percent_of_the_mean_size": 9.1, "mean_absolute_difference_in_changes_between_members_as_percent_of_their_mean_size": 40.0}, "optB88-vdW against rev-vdW-DF2": {"on_each_member's_sign": {"agree": 3, "disagree": 0}, "on_each_pair's_order": {"agree": 3, "disagree": 0}, "mean_difference": -16.7, "mean_absolute_difference_as_percent_of_the_mean_size": 3.0, "mean_absolute_difference_in_changes_between_members_as_percent_of_their_mean_size": 10.0}}}, {"quantity": "the width of the film's window of self-limited growth up to 400 °C, in K (25 for each temperature in it)", "methods_and_checks": ["Our own mean-field simulations of thermal ALD on one face of the film, every 25 °C from 50 to 650 °C, with rate constants from plane-wave DFT: rev-vdW-DF2's structures and vibrations, and each functional's single points. Doses are 10 Pa of the precursor for 2 s and 100 Pa of each co-reactant for 10 s. optB88-vdW is close kin to rev-vdW-DF2, and RPBE has no dispersion, which can give a molecule a false barrier to landing. The model has only the film's own surface and buries free carbon only where a quantity says so, so it can miss the decomposition that ends a real window. It assumes that by-products never return, so that an uphill cycle can run, that a dose of Si or B limits itself, and that just one layer of a compound film can react in a cycle, and mixes freely. It also assumes that H and a co-reactant's own species don't crowd the precursor's, though in DFT's layers they do. Many windows rest on that, so a note gives rev-vdW-DF2's value with shared crowding where it differs. Each cycle has its own list of steps, whose choice can change a carbon-bearing precursor's growth hundreds of times, and decide whether there is any. A full layer can jam, since a step's products need their whole size in it, which can give a false lack of growth. Growth can be very sensitive to those sizes: making one residue 7% smaller cut one cycle's a hundredfold, and giving fragments that differ only in H their own sizes, in place of one, moved some onsets by over 200 K, in several functionals alike. Growth counts as the film's where it's near its composition, the precursor doesn't go on depositing with its residues, and no one foreign solid stays favoured, with over one atom a nm² of its foreign elements on the face, through all the doses (in unlimited growth, the precursor's) of the last cycle, or of most of the last ones where they swing. One usually is after some dose, so a real film may be impure. Growth doesn't count as self-limited where a longer dose of the precursor, or of a co-reactant with Al or Zn, was found to raise the deposit steeply, to several layers. All four functionals put every checked deposition from a halide, a carbonyl or RuO4 too far uphill, by about half of its enthalpy's mean size, so a lack of growth, or etching, may be false even where they agree. This model missed our pass mark against published processes (70% of each outcome right, and temperatures within 50 K, better than guessing their median and 75% in order). So did an earlier version, whose cases guided its changes. It ran at its own doses, on flat faces, and is fitted to no case, but wasn't built blind to any. Growth counted, self-limited or not, at any temperature that the paper tried, unless one foreign solid stayed favoured. The figures are rev-vdW-DF2's. Its new cases are too few for a pass. Of 6 processes that grew the metal, it grew it in 3, but all of those are just old cases with one more dose. In 6 that grew an oxide or a nitride, it grew no metal, but nothing else either. For 7 precursors, its temperatures of decomposition were a mean 219 K from the published ones (42% of the absolute temperature; +162 K with its sign), or 120 K (23%; +40 K) if their carbon can become graphite, against 85 K for guessing their median. Many of the published ones are only upper bounds, and one is disputed. On the old cases, which are no test of the changes, it grew the metal in 19 of the 24 that did (RPBE in 4, and rev-vdW-DF2 in 2 if every adsorbate crowds every other), and wrongly in 3 of the 11 that didn't. It was off by 78 K (16%; +58 K) in 18 lowest reported temperatures of growth, against 47 K for guessing, and by 267 K (50%; +255 K) in 8 of decomposition, or 126 K (24%; +37 K) with graphite, against 86 K. Temperatures outside 50 to 650 °C count as those ends, and without graphite 9 of the 15 precursors didn't decompose below 650 °C. Most of the processes that grew the metal burn the ligands of Ru, Rh or Ir, and none confirms the model's growth from a chloride, or of a silicide or an aluminide. The model also missed our pass mark on published processes for Co, Cu, Ni, Pt, W and four nitrides, with no silicide or aluminide among them. They were listed beforehand, but the model was then changed after runs on closely related cycles, and a few weren't calculated. In rev-vdW-DF2 it grew the metal in 13 of 15 that did (7 if every adsorbate crowds every other, and 4 in RPBE), though two of those were only a Cu precursor's own decomposition. The count stayed at 13 until more of nitrogen's steps were added, which made it 14, but that came after these results had been seen, so the gain is no test. It grew the metal in just 2 of 12 more that had been set aside as poorer tests. It grew a conducting nitride in 2 of 10 that did, and only from 450 °C. Of 28 that gave an oxide, another nitride or nothing, it wrongly grew the conductor in 11 (4 with that crowding), and nothing in 14. With O₂ or O₃ as the only co-reactant, all 12 processes of Co, Cu, Ni and W really gave oxides, but it gave the metal in 7. It was off by a mean 122 K (23% of the absolute temperature; +89 K with its sign) in 11 lowest reported temperatures of growth, most of all on the nitrides, against 79 K for guessing their median. In 11 temperatures of decomposition, many only bounds and none on Cu or Ni, it was off by 264 K (51%; +264 K), or 135 K (26%; +84 K) with graphite, against 66 K. Those figures count as 650 °C the 2 that didn't grow below that, and the 7 that didn't decompose (1 with graphite)."], "members": [{"member": "C49-TiSi₂(021)", "note": "With shared crowding, 0 K. TiF3 leaves as fast as its vapour pressure in the model allows at 375 to 450 °C in r²SCAN+rVV10; 325 to 350 °C in optB88-vdW. That rate is an upper bound, and the pressure can be several powers of ten off, so any etching, onset or end of growth there is unsure. Such swings need the model's uniform layer, and may not be real. In rev-vdW-DF2 at 325 to 400 °C a dose converts or removes nearly all of the main solid in the one layer within reach, so with a deeper reach it might go on. Near or below the simulated amounts of Cl*, DFT's layers rebuild the face or react, so their saturation is unsure, and a real face may go on reacting.", "r²SCAN+rVV10": 150.0, "RPBE": 0.0}, {"member": "C54-TiSi₂(111)", "note": "With shared crowding, 100 K. TiF3 leaves as fast as its vapour pressure in the model allows at 375 to 425 °C in r²SCAN+rVV10; 325 to 350 °C in optB88-vdW. That rate is an upper bound, and the pressure can be several powers of ten off, so any etching, onset or end of growth there is unsure. In rev-vdW-DF2 at 350 to 400 °C a dose converts or removes nearly all of the main solid in the one layer within reach, so with a deeper reach it might go on. Near or below the simulated amounts of Si*, DFT's layers rebuild the face or react, so their saturation is unsure, and a real face may go on reacting.", "RPBE": 0.0}, {"member": "C54-TiSi₂(131)", "note": "That rate is an upper bound, and the pressure can be several powers of ten off, so any etching, onset or end of growth there is unsure. Whether the film grows up to 400 °C in rev-vdW-DF2 is reversed if a metal atom can join or leave the film with one halogen, as at a kink. Near or below the simulated amounts of Si*, DFT's layers rebuild the face or react, so their saturation is unsure, and a real face may go on reacting.", "rev-vdW-DF2": 0.0, "r²SCAN+rVV10": 0.0, "optB88-vdW": 0.0}, {"member": "Ti₅Si₃(0001)", "note": "TiF3 leaves as fast as its vapour pressure in the model allows at 375 to 475 °C in r²SCAN+rVV10; 325 to 350 °C in optB88-vdW. That rate is an upper bound, and the pressure can be several powers of ten off, so any etching, onset or end of growth there is unsure. Such swings need the model's uniform layer, and may not be real.", "rev-vdW-DF2": 0.0, "r²SCAN+rVV10": 0.0, "optB88-vdW": 0.0, "RPBE": 0.0}]}]}